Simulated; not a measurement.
{"formula": "Fr2PaPo3", "space_group": "C2/m", "property": "Bader charges", "method": {"name": "r²SCAN+rVV10, with Bader's analysis of the density", "program": "our DFT code", "known_error": "In our tests on over 100 crystals, our DFT code's and VASP's mean charges of an element differed by 0.01 e in the median, and by about 0.3 e at most, in perchlorates, where our DFT code's match a calculation with all the electrons."}, "notes": ["A Bader charge is not an oxidation state: in a salt it's usually smaller, and in an alloy it also counts how the atoms share the space.", "Our own script averages the atoms' charges, and gives any maximum of the density on a bond between two like atoms of a non-metal or metalloid to those atoms.", "The values leave out spin–orbit coupling.", "The remaining notes are on the crystal's structure and ground state.", "Nearly all the compounds of Fr and Po from which the hull is built are copies of like elements' compounds, so a missing competing phase is likelier than usual.", "Few compounds of Pa have been made, so a missing competing phase is likelier than usual.", "A partly filled 5f shell has several states in r²SCAN, and a calculation can end in one that is up to 0.1 eV per atom above the lowest, with another gap and another ranking of the magnetic orders.", "With moments on an open 5f shell, the gap in r²SCAN+rVV10 was typically one to two thirds of HSE06's in our tests, both without spin–orbit coupling, which may narrow them.", "With spin–orbit coupling a gap in r²SCAN+rVV10 is usually too narrow, so it needn't be nearer the real one than the gap without.", "r²SCAN+rVV10 can choose the wrong magnetic order, or give one to a crystal that really has none."], "caution": "The crystal's structure or ground state is in some doubt; see the notes after the results.", "values": {"mean_charges_e": {"Fr": 0.74, "Pa": 1.82, "Po": -1.1}, "mean_basin_volumes_Å3": {"Fr": 46.9, "Pa": 26.0, "Po": 56.3}}, "structure": {"cell": {"a": 8.588, "b": 14.783, "c": 9.594, "beta": 107.42}, "sites": [["Fr", "2a", 0, 0, 0], ["Fr", "2d", 0, 0.5, 0.5], ["Fr", "4g", 0, 0.3553, 0], ["Pa", "4h", 0, 0.1689, 0.5], ["Po", "4i", 0.1784, 0, 0.6914], ["Po", "8j", 0.2359, 0.1945, 0.2973]], "relaxed_in": "r²SCAN+rVV10", "starting_structure": "a guess, made by putting other elements into another crystal's structure, with its cell estimated from like compounds, by learned potentials and a fit to DFT's volumes"}, "ground_state": {"method": "r²SCAN+rVV10", "program": "our DFT code", "energy_above_hull_meV_per_atom": 0, "magnetic_order": "antiferromagnetic", "kind_of_order_is_decided_in_this_method": false}, "notes_on_the_results": {"notes": ["The remaining notes are on the crystal's structure and ground state.", "The ground state's moments on protactinium are the spins alone, without the orbital moments that spin–orbit coupling brings. The real moments on protactinium, and their order, may be quite different, or they may vanish.", "Its orders lie further apart than couplings of spins could put them, mostly by their fillings of the 5f orbitals, so the order is in doubt."]}, "run_times": {"this_property": ["Our DFT code, r²SCAN+rVV10 single point with Bader charges (12 atoms, 84 k-points, spin-polarised): 5.6 min on 16 vCPUs (Intel Xeon)."]}}